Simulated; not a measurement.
{"material": "P-4m2 InGaSb₂(112) [zincblende (110)] on P2₁/m HfS₃(001)", "family": "junctions of semiconductors and insulators", "design": {"substrate": "HfS3", "film": "InGaSb2", "fit": 1}, "method": "One abrupt interface between two stoichiometric slabs in vacuum, at 0 K, with the film strained to the substrate. Indices are on the axes of each space group's standard setting. Each crystal was relaxed beforehand in r²SCAN+rVV10 in VASP. The learned potential PET-MAD ranked its faces and endings, and with D3 chose the arrangement, and but for magnetic metals and some other magnets set the film's thinning and inner displacements and each slab's far face, which DFT holds as they are. r²SCAN+rVV10 in our DFT code (PAW, 480 eV, dipole correction) relaxed up to 6 Å on each side of the interface, and the same atoms of each slab alone, for up to three pairs of endings. The values are those of the pair with the highest work of separation less the cost of its two cuts, which is the potential's less what the bare slabs gain in DFT. Band edges are those of the unstrained bulk crystals in HSE06, plus any spin–orbit shift from r²SCAN in VASP, lined up by the atoms' potentials in each slab's middle, and followed to the interface along any field there.", "check_against_measurements": {"summary": "The valence offsets were compared with published measurements on 103 pairs, whatever face was measured, and the conduction offsets on 40, many of them derived from measured gaps. They were 0.91 and 0.93 eV off (root mean square). Half of the valence offsets were within 0.38 eV, but 19 missed by over 1 eV, and the worst by 3.9 eV. Sorted afterwards, those with a face that is said to be made neutral by a partly filled plane, or with a warning of a field, did no better than predicting no change, and those with a gap of over 6 eV were about 1.2 eV off. The work and the dipole are unchecked. About a fifth of the library was added after this comparison: most of its magnets, ordered alloys and semimetals, every crystal of over 24 atoms, and those with Pr, Nd or a noble gas.", "properties": {"valence offset": {"bar": "missed, with a mean error in a change of 0.92 eV, against a bar of 0.35 and 1.76 for predicting no change", "least_change_taken_as_resolved": "0.95 eV"}, "conduction offset": {"bar": "missed, with a mean error in a change of 0.70 eV, against a bar of 0.35 and 1.42 for predicting no change", "least_change_taken_as_resolved": "0.95 eV"}}}, "warnings": ["InGaSb₂ is a small ordered cell, which stands for a crystal whose mixed atoms are usually disordered. Its gap and band edges may differ from a random one's by a few tenths of an eV.", "Nothing tests how far the two crystals would react in time, or whether this interface could be grown. Other faces, endings or oxygen contents can give very different values."], "caution": "Some of these results are doubtful; see the notes after them.", "substrate": {"formula": "HfS3", "space_group": "P2_1/m", "lattice_lengths_A": [5.096, 3.591, 8.996], "face": "(001)", "cells_in_the_ending": 1, "outer_planes_before_relaxing": "S₂, Hf at 1.6 Å, S at 2.5 Å", "on_the_relaxed_bare_face": "each element's outermost atom lies at a depth of 0.0 Å for S and 1.6 Å for Hf", "hse06_gap_eV": 1.94, "r2scan_rvv10_gap_without_spin_orbit_coupling_eV": 1.41, "spin_orbit_coupling_included": true, "bare_ionisation_energy_eV": 6.54, "bare_electron_affinity_eV": 4.6}, "film": {"formula": "InGaSb2", "space_group": "P-4m2", "lattice_lengths_A": [4.445, 4.445, 6.388], "face": "(112)", "cells_in_the_ending": 1, "outer_planes_before_relaxing": "InGaSb₂, InGaSb₂ at 2.3 Å", "on_the_relaxed_bare_face": "each element's outermost atom lies at a depth of 0.0 Å for Sb, 0.9 Å for In and 0.9 Å for Ga", "note": "The lattice lengths are the unstrained crystal's, and the bare levels the strained film's.", "hse06_gap_eV": 0.11, "r2scan_rvv10_gap_without_spin_orbit_coupling_eV": 0.06, "spin_orbit_coupling_included": true, "bare_ionisation_energy_eV": 4.45, "bare_electron_affinity_eV": 4.34}, "fit": "1 cell of InGaSb₂(112) on 3 of HfS₃(001), with [1-10] along [1-10], in 54.9 Å² and 112 atoms; the film is strained by −0.8% and −1.8% in the plane and +0.9% along its normal", "values": {"valence_offset_eV": 1.91, "conduction_offset_eV": 0.08, "work_of_separation_J_per_m2": 0.24, "shortest_distance_across_A": 3.58, "interface_dipole_eV": -0.18, "alignment": "between types I and II, as the two conduction edges are nearly level"}, "standard_errors": {"valence_offset_eV": 0.2, "conduction_offset_eV": 0.2, "interface_dipole_eV": 0.2}, "definitions": {"valence_offset_eV": "The film's valence edge less the substrate's.", "conduction_offset_eV": "The film's conduction edge less the substrate's.", "work_of_separation_J_per_m2": "The energy to part the interface into two relaxed slabs, with the film still strained.", "shortest_distance_across_A": "The shortest distance between an atom of the substrate and one of the film.", "interface_dipole_eV": "How far joining raises the film's levels against the substrate's, from where a common vacuum level puts them.", "standard_errors": "Rough allowances for tied endings, a field in a slab, charge in r²SCAN's bands or a semimetal's gap on the k-mesh. They aren't statistical, and leave out the method's own error."}, "search": ["the learned potential PET-MAD, with D3's dispersion, relaxed 32 placings, and has a work of separation of 0.24 J/m² for this one", "HfS₃ ends, before relaxing and in one cell of its face, in S₂, Hf at 1.6 Å, S at 2.5 Å", "InGaSb₂ ends, before relaxing and in one cell of its face, in InGaSb₂, InGaSb₂ at 2.3 Å", "InGaSb₂'s indices are on its ordered cell's axes, and its (112) is the (110) face of its parent zincblende"], "other_endings": [], "bonding": "shortest distance across 3.58 Å (Sb–S, the film's atom first); contacts within 1.17 times their covalent radii and 0.7 Å of both atoms' shortest: none", "structure": {"cell_A": [[3.591, 5.096, 0.0], [-7.182, 5.096, 0.0], [0.0, 0.0, 61.44]], "symbols": "S S Hf S S Hf S S S S Hf S S Hf S S S S Hf S S Hf S S S S Hf S S Hf S S S S Hf S S Hf S S S S Hf S S Hf S S S S Hf S S Hf S S S S Hf S S Hf S S S S Hf S S Hf S S Sb In Ga Sb Sb In Ga Sb Sb In Ga Sb Sb In Ga Sb Sb In Ga Sb Sb In Ga Sb Sb In Ga Sb Sb In Ga Sb Sb In Ga Sb Sb In Ga Sb", "substrate_atoms": 72, "positions_from_the_learned_potential_A": [[-6.28, 4.94, 6.85], [-2.7, 7.01, 6.86], [-0.9, 5.97, 8.41], [-4.49, 3.43, 9.31], [-2.69, 5.97, 10.26], [-2.69, 8.52, 11.15], [-0.9, 7.48, 12.7], [-4.49, 4.45, 12.71], [-2.69, 6.12, 15.76], [-2.69, 8.19, 15.77], [-0.9, 7.15, 17.32], [-4.49, 4.6, 18.22], [-2.69, 7.15, 19.17], [-6.28, 4.6, 20.07], [-4.49, 3.56, 21.62], [-0.9, 5.63, 21.63], [-2.69, 7.3, 24.67], [-2.69, 9.37, 24.69], [-4.49, 3.23, 26.24], [-0.9, 5.78, 27.14], [-2.69, 8.33, 28.08], [-2.69, 5.78, 28.98], [-4.5, 4.75, 30.54], [-0.88, 6.81, 30.55], [0.9, 4.94, 6.85], [0.89, 1.92, 6.86], [-4.49, 5.97, 8.41], [-4.49, 8.52, 9.31], [-6.29, 5.97, 10.26], [0.9, 3.42, 11.15], [-4.49, 7.48, 12.7], [2.69, 4.45, 12.71], [-6.28, 6.12, 15.76], [0.9, 3.1, 15.77], [-4.49, 7.15, 17.32], [2.69, 4.6, 18.22], [0.9, 2.05, 19.17], [0.9, 4.6, 20.07], [-4.49, 8.65, 21.62], [-4.49, 5.63, 21.63], [0.9, 2.2, 24.67], [0.9, 4.28, 24.69], [-4.49, 8.33, 26.24], [-4.49, 5.78, 27.13], [0.9, 3.23, 28.08], [-6.28, 5.78, 28.97], [2.71, 4.73, 30.51], [-4.49, 6.82, 30.52], [-2.69, 4.94, 6.85], [-2.7, 1.92, 6.86], [-0.9, 0.88, 8.41], [-0.9, 3.43, 9.31], [0.9, 5.97, 10.26], [-2.69, 3.42, 11.15], [-0.9, 2.38, 12.7], [-0.9, 4.45, 12.71], [0.9, 6.12, 15.76], [-2.69, 3.1, 15.77], [-0.9, 2.05, 17.32], [-0.9, 4.6, 18.22], [-2.69, 2.05, 19.17], [-2.69, 4.6, 20.07], [-0.9, 3.56, 21.62], [2.69, 5.63, 21.63], [-2.69, 2.2, 24.67], [-2.69, 4.28, 24.69], [-0.9, 3.23, 26.24], [-0.9, 0.69, 27.13], [-2.69, 3.23, 28.08], [0.9, 5.78, 28.97], [-0.9, 4.73, 30.52], [-0.9, 1.71, 30.55], [-2.87, 2.76, 54.59], [-0.25, 2.39, 53.73], [-3.89, 4.98, 53.67], [-6.39, 5.0, 54.43], [-2.74, 6.67, 52.02], [0.06, 6.68, 52.08], [-3.58, 9.19, 52.03], [0.96, 4.03, 51.85], [-6.35, 5.35, 49.8], [-3.57, 5.33, 49.72], [0.01, 2.77, 49.71], [-2.64, 2.71, 49.63], [0.86, 4.05, 47.54], [-3.54, 9.13, 47.46], [0.04, 6.57, 47.45], [-2.61, 6.51, 47.37], [-2.7, 2.76, 45.28], [0.08, 2.74, 45.2], [-3.52, 5.28, 45.19], [-6.17, 5.22, 45.11], [-2.67, 6.56, 43.01], [0.11, 6.54, 42.93], [-3.5, 9.08, 42.93], [1.04, 3.92, 42.85], [-6.23, 5.27, 40.75], [-3.46, 5.25, 40.67], [0.12, 2.69, 40.67], [-2.52, 2.63, 40.59], [0.93, 3.94, 38.46], [-3.47, 9.06, 38.43], [0.15, 6.48, 38.43], [-2.51, 6.44, 38.34], [-2.59, 2.72, 36.29], [0.2, 2.74, 35.99], [-3.4, 5.24, 36.1], [-6.05, 5.19, 36.13], [-2.8, 6.28, 33.73], [-0.11, 6.15, 34.35], [-3.65, 8.65, 34.46], [1.1, 3.78, 33.52]], "relaxed_positions_A": [[-6.28, 4.94, 6.85], [-2.7, 7.01, 6.86], [-0.9, 5.97, 8.41], [-4.49, 3.43, 9.31], [-2.69, 5.97, 10.26], [-2.69, 8.52, 11.15], [-0.9, 7.48, 12.7], [-4.49, 4.45, 12.71], [-2.69, 6.12, 15.76], [-2.69, 8.19, 15.77], [-0.9, 7.15, 17.32], [-4.49, 4.6, 18.22], [-2.69, 7.15, 19.17], [-6.28, 4.6, 20.07], [-4.49, 3.56, 21.62], [-0.9, 5.63, 21.63], [-2.69, 7.3, 24.67], [-2.69, 9.37, 24.69], [-4.49, 3.23, 26.24], [-0.9, 5.78, 27.14], [-2.69, 8.33, 28.09], [-2.7, 5.78, 28.99], [-4.49, 4.75, 30.55], [-0.89, 6.81, 30.56], [0.9, 4.94, 6.85], [0.89, 1.92, 6.86], [-4.49, 5.97, 8.41], [-4.49, 8.52, 9.31], [-6.29, 5.97, 10.26], [0.9, 3.42, 11.15], [-4.49, 7.48, 12.7], [2.69, 4.45, 12.71], [-6.28, 6.12, 15.76], [0.9, 3.1, 15.77], [-4.49, 7.15, 17.32], [2.69, 4.6, 18.22], [0.9, 2.05, 19.17], [0.9, 4.6, 20.07], [-4.49, 8.65, 21.62], [-4.49, 5.63, 21.63], [0.9, 2.2, 24.67], [0.9, 4.28, 24.69], [-4.49, 8.33, 26.24], [-4.49, 5.78, 27.13], [0.9, 3.23, 28.09], [-6.28, 5.79, 28.99], [2.71, 4.73, 30.52], [-4.49, 6.83, 30.53], [-2.69, 4.94, 6.85], [-2.7, 1.92, 6.86], [-0.9, 0.88, 8.41], [-0.9, 3.43, 9.31], [0.9, 5.97, 10.26], [-2.69, 3.42, 11.15], [-0.9, 2.38, 12.7], [-0.9, 4.45, 12.71], [0.9, 6.12, 15.76], [-2.69, 3.1, 15.77], [-0.9, 2.05, 17.32], [-0.9, 4.6, 18.22], [-2.69, 2.05, 19.17], [-2.69, 4.6, 20.07], [-0.9, 3.56, 21.62], [2.69, 5.63, 21.63], [-2.69, 2.2, 24.67], [-2.69, 4.28, 24.69], [-0.9, 3.23, 26.24], [-0.9, 0.69, 27.13], [-2.69, 3.23, 28.09], [0.9, 5.78, 28.99], [-0.91, 4.73, 30.53], [-0.9, 1.71, 30.57], [-2.85, 2.76, 54.63], [-0.24, 2.39, 53.76], [-3.87, 4.98, 53.71], [-6.38, 5.0, 54.46], [-2.73, 6.67, 52.06], [0.07, 6.68, 52.12], [-3.56, 9.19, 52.07], [0.98, 4.03, 51.89], [-6.34, 5.35, 49.83], [-3.56, 5.33, 49.75], [0.02, 2.77, 49.75], [-2.62, 2.71, 49.67], [0.87, 4.05, 47.57], [-3.53, 9.13, 47.49], [0.05, 6.57, 47.49], [-2.6, 6.51, 47.41], [-2.69, 2.76, 45.31], [0.09, 2.74, 45.23], [-3.51, 5.28, 45.23], [-6.16, 5.22, 45.15], [-2.66, 6.56, 43.05], [0.12, 6.54, 42.97], [-3.48, 9.08, 42.97], [1.05, 3.92, 42.89], [-6.22, 5.27, 40.79], [-3.44, 5.25, 40.71], [0.14, 2.69, 40.71], [-2.51, 2.63, 40.63], [0.94, 3.95, 38.49], [-3.47, 9.06, 38.47], [0.16, 6.48, 38.47], [-2.49, 6.45, 38.36], [-2.6, 2.7, 36.3], [0.19, 2.74, 36.04], [-3.39, 5.23, 36.16], [-6.05, 5.19, 36.16], [-2.82, 6.26, 33.77], [-0.11, 6.13, 34.36], [-3.64, 8.65, 34.5], [1.1, 3.75, 33.56]], "largest_force_eV_per_A": 0.027}, "notes_on_the_results": {"warnings": ["r²SCAN inverts InGaSb₂'s bands, at least with spin–orbit coupling, so its shifts are those of its p and s levels at Γ, which were told apart once beforehand. Its edges are less sure for that.", "In r²SCAN's narrower gaps the two crystals' bands overlap, so charge that passes between them may make the offsets too small."]}, "run_times": ["structure search with the learned potential PET-MAD and D3 (112 atoms): 241 s on 16 vCPUs (AMD EPYC).", "r²SCAN+rVV10 potentials and edges of a bulk crystal in our DFT code, 2 runs (4 to 8 atoms): 4 to 7 s each on 16 vCPUs (AMD EPYC, Intel Xeon).", "HSE06 band edges of a bulk crystal in our DFT code, 2 runs (4 to 8 atoms): 6 to 13 s each on 16 vCPUs (AMD EPYC, Intel Xeon).", "r²SCAN+rVV10 relaxation of a slab in our DFT code, 3 runs (40 to 112 atoms): 39 to 257 s each on 16 vCPUs (Intel Xeon).", "r²SCAN+rVV10 single point of a slab in our DFT code, 3 runs (40 to 112 atoms): 56 to 314 s each on 16 vCPUs (Intel Xeon)."]}